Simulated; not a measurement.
{"reaction": "RuH2(PF3)3 + N2H4 → RuH2(NH2)2(PF3)3", "what": "Oxidative addition in the gas: the metal inserts into the N–NH2 bond of N2H4.", "about": "One reaction of two uncharged molecules in the gas. The first is a precursor for atomic layer or chemical vapour deposition, a fragment of one or the product of its earlier exchanges, and the other a co-reactant, etchant, by-product or radical that it may meet. Such reactions run where doses overlap, and are only analogues of those on a surface. The reaction was listed by rule, so the same pair may react faster in another way, and its molecules may never have been made. Each is taken as a monomer, though some, such as BH3 and many of Al's, dimerise. Formulas show which atoms are joined, and no multiple bonds.", "method": {"program": "PySCF 2.15.1, in Gaussian basis sets with density fitting. Elements beyond Kr have scalar-relativistic core potentials, and lighter ones no relativity.", "search": "The learned potential OrbMol-v2 searched each molecule's shapes, conformers and spins. It sought the path from random guesses with the bonds half made, and by drawing the free molecules together, and followed each saddle down on both sides. Isomers of one complex are taken to interconvert freely.", "structures": "The lowest few forms of each molecule and the lowest path's saddles were relaxed in ωB97X-D3(BJ), in def2-TZVP with def2-SVP on C and H. So were that path's intermediates, and the reactants' complex and the deepest one where the potential binds them by over 34 kJ/mol, in one whole spin. That functional also gave the harmonic vibrations (by finite differences), the dipoles, the Mayer bond orders and the Hirshfeld charges, whose free atoms are spherical, spin-restricted Hartree–Fock ones.", "energies": "Single points on those structures in def2-TZVPD, with no counterpoise correction. ωB97M-V is the main method, and each molecule has the spin that is lowest in it. Open shells are unrestricted, and so is a singlet saddle, pair's complex or molecule with a partly filled d shell, where ωB97X-D3(BJ) finds that lower. Those states were tested for stability only in that functional, from which the others start. The d⁰ molecules of Cr, Ru and Os were tested too, unless a doubt says otherwise, but are taken as open shells only where all four functionals prefer that by 8 kJ/mol or more, since exact exchange favours it. Other singlet molecules are restricted and untested. r²SCAN has no exact exchange, and usually puts barriers too low. Spin–orbit coupling is left out, but for the levels of free O, OH and halogen atoms, which are from separate first-order PBE0 runs in our DFT code.", "thermal_terms": "Ideal gases at 1 bar, of rigid rotors with unscaled harmonic vibrations, each in one conformer. The entropy of modes under about 100 cm⁻¹ is damped by Grimme's formula. All the methods share these terms."}, "known_errors": ["Against measurements on small molecules, ωB97M-V missed three of our five marks. Its reaction enthalpies are off by 7 kJ/mol on average (8%) in 27 cases with no transition metal, which passed, and by 20 (24%) in 14 with one, which missed. Its 16 rates of abstraction are off threefold on average, which passed. Its 12 other rates are off twentyfold, and their changes between like cases by 106%, which missed. The worst are its only two of transition metals: Ti(NMe2)4 with NH3 is ten million times too slow, for no known reason, and Fe(CO)4 with H2, which changes spin, 20,000 times too fast. Its 20 activation energies are off by 7 kJ/mol (42%), which missed. In that order CCSD(T), which lacks that Ti case, is off by 6%, 16%, elevenfold, eightfold and 21%. Four more cases have no calculated rate. Nearly all the rates are of silanes and germanes, and none is of Mo, W, Ru, Rh or Ir, nor of an exchange between centres, a silylation, an addition to an oxo or a transfer of O.", "In 47 random cases with a rate, most of them small, a separate search from other random starts gave one over ten times higher in 1 (2%), by 300,000 times, and over ten times lower in 2.", "DFT refines only the potential's lowest saddle for a stage, unless that fails. "], "caution": "Some of these results are doubtful; see the notes after them.", "molecules": {"RuH2(PF3)3": {"spin": "singlet", "charges_e": ["Ru +0.06"], "dipole_D": 1.02, "symmetry_number": 1}, "N2H4": {"spin": "singlet", "reacting_bonds": ["N–N 1.42 Å, order 1.08"], "charges_e": ["N -0.23"], "dipole_D": 2.04, "symmetry_number": 2}, "RuH2(NH2)2(PF3)3": {"spin": "quintet", "reacting_bonds": ["Ru–N 2.65 Å, order 0.21", "Ru–N 2.70 Å, order 0.17"], "charges_e": ["Ru +0.07"], "dipole_D": 2.82, "symmetry_number": 1}}, "the_parted_bond_in_the_product": "N–N 5.21 Å, order 0.00", "of_which_zero_point_kJ_mol": -29.1, "reaction_entropy_at_298_K_J_mol_K": -97.2, "paths": [{"whole_spin": "singlet", "tries": 240, "path": "None was found, which doesn't show that the reaction is slow.", "lowest_complexes_found": [{"what": "an intermediate with both the old and the new bonds", "enthalpy_over_the_free_reactants_at_298_K_kJ_mol": {"ωB97M-V": -144.4, "PW6B95-D3(BJ)": -131.4, "PBE0-D3(BJ)": -139.5, "r²SCAN-D4": -147.6, "range": "16.2 kJ/mol, 12% of their mean size", "signs": "agree"}, "entropy_at_298_K_J_mol_K": -175.7, "parting": ["N–N 1.43 Å, order 1.07"], "forming": ["Ru–N 3.03 Å, order 0.00", "Ru–N 2.18 Å, order 0.48"], "charge_on_the_first_reactants_atoms_e": -0.24}]}, {"whole_spin": "quintet", "tries": 240, "path": "None was found, which doesn't show that the reaction is slow."}], "doubts": ["Some of these results are doubtful; see the notes after them."], "notes_on_the_results": {"caution": ["No singlet minimum was found for RuH2(NH2)2(PF3)3. In ωB97X-D3(BJ) every such start rearranged, the best to a form at least 476 kJ/mol lower, in which a new H–H bond has formed. So the values below are for a high-lying quintet, and not for what the pair would really form."], "doubts": ["In ωB97X-D3(BJ) RuH2(NH2)2(PF3)3 has a singlet form at least 476 kJ/mol lower, in which a new H–H bond has formed, so it may not last.", "At 100 °C and 1 bar a complex's free energy in ωB97M-V is 78 kJ/mol under both the free reactants' and the products'. So once collisions have cooled it the pair can be held there."]}, "run_times": ["search over shapes, conformers and spins, with the learned potential OrbMol-v2, 3 runs (6 to 21 atoms): 16 to 114 s each on 4 vCPUs (AMD EPYC, Intel Xeon).", "ωB97X-D3(BJ) relaxations and vibrations, and single points in four functionals, in PySCF, 2 runs (15 to 21 atoms): 2,512 to 29,005 s each on 32 vCPUs (AMD EPYC).", "ωB97X-D3(BJ) relaxations and vibrations, and single points in four functionals, in PySCF (6 atoms): 35 s on 4 vCPUs (AMD EPYC).", "search for a reaction's path, with the learned potential OrbMol-v2, 4 runs (21 atoms): 498 to 1,515 s each on 16 vCPUs (AMD EPYC, Intel Xeon).", "ωB97X-D3(BJ) relaxation of a complex, its vibrations, and single points in four functionals, in PySCF, 2 runs (21 atoms): 5,104 to 5,621 s each on 32 vCPUs (AMD EPYC).", "ωB97X-V relaxations and vibrations, and single points in four functionals, in PySCF (21 atoms): 12,013 s on 32 vCPUs (AMD EPYC)."]}